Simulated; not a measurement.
{"property": "energy of slip along a plane", "host": "Hf", "host_structure": "hcp", "slip": "slip by 1/3[1 -1 0 0] on (0 0 0 1)", "condition": "+2% of biaxial strain", "series": ["The slip by 1/3[1 -1 0 0] on (0 0 0 1) in hcp Hf, by biaxial strain"], "definition": "It's the generalised stacking-fault energy: the excess over the perfect crystal, for each unit of area, as the crystal above a plane slips on that below. Its highest value is the unstable fault energy, and isn't a dislocation's Peierls barrier. On the straight path the atoms and the cell relax only along the normal. No atom relaxes along the vector, and the plane keeps its smallest cell, so a lower route may exist. The strain lies in the fault's plane, and the crystal is free along the normal.", "method": "r²SCAN, with plane waves and PAW, in a leaning periodic cell of 8 atoms with no vacuum, and one slip plane in its 20 Å. The learned potential PET-MAD mapped 77 shifts, up to 0.7 Å to either side of the straight path, in the unstrained neutral crystal. It found no route over 4% lower, and r²SCAN's top fell by under 2% when it was shaken and freed sideways. The plane waves faded out smoothly about a cutoff of 330 eV, with Gaussian smearing of 0.2 eV, and energies are taken to zero width. It was relaxed on 14×14×3 k-points, and its energy is on 26×26×5. The DFT code's search for lower electronic states ran on each final structure, and included magnetic ones. PBEsol, RPBE and LDA repeated the highest points and the end as single points on r²SCAN's structures, at 300, 300 and 300 eV. The structures were scaled by 0.989 for PBEsol, 1.012 for RPBE and 0.977 for LDA, which brings the pure host to that functional's own volume. There is no spin–orbit coupling, and no vibration or temperature. Neighbours are listed out to 3.81 Å, or to 1.22 times the nearest one's distance if that is more.", "known_errors": "The energy of slip hasn't been checked against measurements. Cells half as long again moved six curves' tops by 0.3% on average. A search on a wider grid, with about four times the points, found no lower unbroken path for any of 20 curves drawn at random. The effect of strain or of carriers hasn't been checked against measurements.", "doubts": ["Some of these results are doubtful; see the notes after them."], "geometry_r2SCAN": {"vector_in_the_printed_cells_ang": [0.0, 1.884, 0.0], "its_length_ang": 1.884, "gap_between_the_atomic_planes_ang": 2.492}, "straight_path": {"highest_energy_mJ_per_m2": {"r2SCAN": 536, "PBEsol": 468, "RPBE": 458, "LDA": 451}, "agreement": "The methods agree on the sign. They span 85, or 18% of their mean size.", "its_share_of_the_vector": 0.67, "steepest_slope_r2SCAN_GPa": 7.16, "curve_r2SCAN": {"share_of_the_vector": [0.1, 0.2, 0.3, 0.4, 0.5, 0.6, 0.67, 0.7, 0.8, 0.9, 1.0], "energy_mJ_per_m2": [38.6, 139, 268, 388, 465, 511, 536, 524, 459, 397, 372], "restoring_stress_GPa": [3.78, 6.08, 6.33, 5.32, 3.18, 1.39, -1.34, -2.16, -3.36, -2.4, 0.0], "expansion_along_the_normal_ang": [0.0, 0.02, 0.05, 0.08, 0.11, 0.14, 0.12, 0.12, 0.12, 0.12, 0.12], "largest_moment_muB": [0.0, 0.0, 0.0, 0.0, 0.26, 0.31, 0.0, 0.0, 0.0, 0.0, 0.0], "shortest_distance_across_the_plane_ang": ["Hf–Hf 3.08", "Hf–Hf 3.06", "Hf–Hf 3.07", "Hf–Hf 3.09", "Hf–Hf 3.11", "Hf–Hf 3.12", "Hf–Hf 3.11", "Hf–Hf 3.11", "Hf–Hf 3.11", "Hf–Hf 3.12", "Hf–Hf 3.16"]}, "at_the_highest_point_r2SCAN": {"on_the_coarser_mesh_mJ_per_m2": 536, "nearest_inequivalent_atoms": [{"element": "Hf", "height_ang": -3.78, "neighbours_ang": "3 Hf at 3.104, 3 Hf at 3.141, 6 Hf at 3.262"}, {"element": "Hf", "height_ang": -1.32, "neighbours_ang": "3 Hf at 3.104, 2 Hf at 3.115, 6 Hf at 3.262, 1 Hf at 3.635"}], "cell_ang": [[3.262, 0.0, 0.0], [1.631, 2.825, 0.0], [0.0, 1.262, 20.058]], "atoms_ang": ["Hf 1.631 0.942 1.187", "Hf 3.262 1.884 3.669", "Hf 1.631 0.942 6.183", "Hf 3.262 1.884 8.650", "Hf 1.631 2.204 11.284", "Hf 3.262 3.146 13.750", "Hf 1.631 2.204 16.264", "Hf 3.262 3.146 18.746"]}}, "energy_at_the_straight_path's_end_mJ_per_m2": {"r2SCAN": 372, "PBEsol": 346, "RPBE": 315, "LDA": 358}, "perfect_crystal_r2SCAN": {"space_group": "P6_3/mmc (194)", "unstrained_cell_to_which_the_indices_refer": {"a_ang": 3.198, "b_ang": 3.198, "c_ang": 5.047, "alpha": 90.0, "beta": 90.0, "gamma": 120.0}, "bulk_modulus_at_fixed_shape_and_sites_GPa": 110, "stress_xx_yy_zz_GPa_tension_positive": [4.2, 4.2, 0.0], "atoms": [{"element": "Hf", "neighbours_ang": "6 Hf at 3.124, 6 Hf at 3.262"}]}, "notes_on_the_results": {"doubts": ["r²SCAN gave atoms moments of up to 0.31 μB, though the host isn't a magnet. It tends to overstate metals' magnetism."]}, "run_times": ["r²SCAN relaxation of the perfect crystal, in the DFT code (2 atoms): 20 s on 8 vCPUs (AMD EPYC).", "a search of paths of slip on the learned potential PET-MAD (6 atoms): 25 s on 16 vCPUs (AMD EPYC).", "r²SCAN single points of the perfect crystal, in the DFT code (8 atoms): 208 s on 8 vCPUs (Intel Xeon).", "r²SCAN relaxations and single points along a slip, in the DFT code, 3 runs (8 atoms): 229 to 2,272 s each on 16 vCPUs (AMD EPYC 9755, Intel Xeon, Intel Xeon 6975P-C).", "PBEsol search for the perfect crystal's volume, in the DFT code (2 atoms): 12 s on 8 vCPUs (Intel Xeon).", "PBEsol single points on r²SCAN's structures, in the DFT code (8 atoms): 114 s on 16 vCPUs (AMD EPYC 9755).", "RPBE search for the perfect crystal's volume, in the DFT code (2 atoms): 15 s on 8 vCPUs (Intel Xeon).", "RPBE single points on r²SCAN's structures, in the DFT code (8 atoms): 136 s on 16 vCPUs (Intel Xeon 6975P-C).", "LDA search for the perfect crystal's volume, in the DFT code (2 atoms): 11 s on 8 vCPUs (Intel Xeon).", "LDA single points on r²SCAN's structures, in the DFT code (8 atoms): 120 s on 16 vCPUs (Intel Xeon 6975P-C)."]}